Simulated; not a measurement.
{"formula": "Fr4NaCl5", "space_group": "R-3m", "property": "orbital make-up of the electronic states", "method": {"name": "r²SCAN+rVV10, with Löwdin's projections of the states", "program": "our DFT code", "known_error": "In our tests on 61 crystals, our DFT code and VASP agreed within 0.05 eV on a centre and 1 point on a share nine times in ten, but another choice of orbitals often changes a share by 10 to 60% of itself, and typically moves a centre by 0.1 eV, or by 0.3 for an early metal's d and 0.7 for a metal's p."}, "notes": ["Our DFT code projects the states on free atoms' orbitals, made orthogonal by Löwdin's method, and our own script averages over energy, so counts and shares are approximate.", "A shell's centre is the mean energy of the middle 80% of its filled states, over all its element's atoms, and its marks are the means around their 10% and 90% points. Its count includes its share of the bonds, so a formally empty shell has one too.", "Energies are from the valence-band top, and states are counted down to −17 eV. A shell may have gaps between its marks, so its centre is a mean and needn't be a level. Weight in a distant band can pull a mark far out, and the centre too.", "The shares of the highest filled and the lowest empty state are means over any states that are degenerate with them. Those within 0.3 eV can differ, since a flatter band nearby can outweigh that state.", "The values leave out spin–orbit coupling.", "The remaining notes are on the crystal's structure and ground state.", "Nearly all the compounds of Fr from which the hull is built are copies of like elements' compounds, so a missing competing phase is likelier than usual.", "The gap of a halide in r²SCAN+rVV10 is typically 25 to 35% too narrow, by our tests."], "caution": "Some of these results are doubtful; see the notes after them.", "values": {"filled_shells": {"Cl 3p": {"electrons_per_atom": 5.8, "centre_eV": -0.54, "lower_mark_eV": -1.2, "upper_mark_eV": -0.1}}, "shares_within_0.3_eV_of_the_valence_band_top_percent": {"Cl 3p": 94, "the rest": 6}, "shares_within_0.3_eV_of_the_conduction_band_bottom_percent": {"Cl 3p": 2, "the rest": 98}, "shares_of_the_highest_filled_state_percent": {"Cl 3p": 93, "the rest": 7}, "shares_of_the_lowest_empty_state_percent": {"the rest": 100}}, "structure": {"cell": {"a": 4.667, "c": 61.477}, "sites": [["Fr", "6c", 0, 0, 0.2028], ["Fr", "6c", 0, 0, 0.3915], ["Na", "3a", 0, 0, 0], ["Cl", "3b", 0, 0, 0.5], ["Cl", "6c", 0, 0, 0.0943], ["Cl", "6c", 0, 0, 0.3114]], "relaxed_in": "r²SCAN+rVV10", "starting_structure": "a guess, made by putting other elements into another crystal's structure, with its cell estimated from like compounds, by learned potentials and a fit to DFT's volumes"}, "ground_state": {"method": "r²SCAN+rVV10", "program": "our DFT code", "energy_above_hull_meV_per_atom": 83, "magnetic_order": "none"}, "notes_on_the_results": {"notes": ["The rest of the states lies in shells that aren't named, such as most elements' outer s, or in no orbital, as between the atoms. At the conduction-band bottom it is so large that the named shells are a poor description. Most metals' empty p shells aren't projected on, so their neighbours' counts and shares take in part of that weight."]}, "run_times": {"this_property": ["Our DFT code, r²SCAN+rVV10 single point with density of states (10 atoms, 6×6×6 k-mesh, 14×14×14 k-mesh for the density of states): 71 s on 16 vCPUs (Intel Xeon)."]}}